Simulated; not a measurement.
{"material": "amorphous Si₅₇Y₃₃Ta₁₀ oxide", "family": "silicate, aluminate and oxynitride glasses", "design": {"Al": 0, "Mg": 0, "Sr": 0, "La": 0, "Y": 33, "Sc": 0, "Ta": 10, "Ti": 0, "nitrogen": 0}, "nominal_atomic_percent": {"Si": 19.76, "Y": 11.44, "Ta": 3.47, "O": 65.34}, "method": "One small cell of this glass, which a learned potential quenched from the melt. r²SCAN in the DFT code relaxed the atoms without spin, in a cell whose volume the potential had set, and HSE06 was run on the result. A gap lies between a cell's highest filled and lowest empty levels at Γ, so tail and defect states count. The formation energy is from the elements' crystals and O₂ and N₂ molecules, with no correction. The quench is many orders of magnitude faster than any real melt's, and the glass has no hydrogen or pores, so a deposited film may be denser or lighter. This composition may crystallise or unmix when it is really melted.", "check_against_measurements": "None of these values has been checked against measurements.", "atoms_in_the_cell": {"O": 53, "Si": 16, "Ta": 3, "Y": 9}, "shows_crystalline_order": false, "formation_energy_ev_per_atom": -3.202, "r2scan_gap_ev": 4.734, "hse06_gap_ev": 5.871, "relaxation": {"converged": true, "steps": 9, "energy_change_ev": -0.151, "largest_force_left_ev_per_angstrom": 0.039}, "structure_from_the_learned_potential": {"cubic_cell_side_angstrom": 10.461, "positions_angstrom": {"O": [[5.979, 2.059, 5.722], [10.382, 2.24, 7.666], [4.247, 5.145, 3.143], [9.789, 4.001, 1.824], [7.282, 6.021, 8.472], [9.36, 1.644, 0.719], [2.666, 7.028, 4.151], [8.742, 9.548, 2.883], [7.086, 1.288, 7.971], [8.132, 6.97, 3.226], [0.822, 6.372, 9.759], [0.51, 8.91, 9.826], [3.866, 1.831, 1.402], [9.143, 7.735, 8.076], [8.547, 9.878, 9.405], [6.386, 1.065, 2.392], [9.284, 4.772, 4.302], [9.764, 7.558, 1.234], [5.191, 2.998, 8.452], [4.48, 0.486, 8.354], [7.492, 6.106, 5.645], [0.089, 7.727, 3.726], [2.662, 9.963, 2.772], [1.741, 4.662, 3.508], [1.913, 7.72, 1.375], [6.916, 8.546, 1.187], [6.805, 4.792, 3.437], [10.294, 4.856, 7.325], [8.189, 3.372, 6.712], [1.621, 1.428, 9.557], [2.914, 9.819, 0.288], [1.043, 6.986, 6.149], [0.722, 1.91, 3.035], [5.711, 3.577, 1.387], [3.492, 1.874, 4.349], [4.857, 9.772, 4.78], [3.269, 4.824, 5.677], [0.202, 9.905, 7.598], [7.704, 8.854, 5.843], [8.166, 4.019, 10.204], [6.089, 1.393, 10.385], [5.823, 6.037, 1.19], [2.49, 0.783, 6.403], [3.053, 7.926, 8.125], [0.195, 3.599, 9.878], [4.29, 5.72, 8.513], [0.1, 2.901, 5.355], [5.092, 7.792, 9.897], [1.562, 9.37, 5.014], [8.397, 1.034, 5.607], [5.607, 7.803, 7.346], [4.422, 8.161, 1.926], [2.206, 3.541, 8.018]], "Si": [[7.962, 5.666, 4.156], [0.687, 7.594, 0.337], [9.392, 3.206, 0.454], [9.283, 8.015, 2.765], [9.753, 9.162, 8.688], [5.441, 1.92, 1.391], [9.807, 3.478, 6.687], [3.037, 8.884, 1.579], [1.313, 7.749, 4.786], [1.062, 2.709, 8.783], [5.621, 4.891, 2.377], [4.521, 7.332, 8.459], [7.37, 1.954, 6.502], [5.666, 1.457, 8.771], [5.629, 7.691, 0.946], [3.032, 5.43, 4.189]], "Ta": [[0.199, 3.649, 3.489], [7.438, 7.428, 6.978], [3.216, 0.09, 4.633]], "Y": [[2.083, 5.801, 7.586], [6.01, 4.666, 9.579], [7.911, 10.448, 0.872], [3.888, 2.738, 6.446], [9.332, 5.616, 9.11], [2.483, 10.042, 8.514], [1.914, 1.169, 1.294], [0.154, 0.604, 5.834], [6.946, 10.323, 4.341]]}}, "structure_relaxed_by_dft": {"cubic_cell_side_angstrom": 10.461, "positions_angstrom": {"O": [[6.016, 1.908, 5.708], [10.37, 2.22, 7.673], [4.243, 5.147, 3.165], [9.886, 3.985, 1.81], [7.266, 6.013, 8.497], [9.395, 1.635, 0.756], [2.645, 7.018, 4.167], [8.744, 9.56, 2.875], [7.088, 1.261, 8.009], [8.123, 6.991, 3.246], [0.81, 6.354, 9.774], [0.526, 8.893, 9.802], [3.822, 1.904, 1.404], [9.121, 7.75, 8.063], [8.578, 9.894, 9.401], [6.335, 1.056, 2.393], [9.276, 4.766, 4.276], [9.791, 7.58, 1.252], [5.258, 3.048, 8.393], [4.433, 0.626, 8.258], [7.525, 6.096, 5.676], [0.076, 7.703, 3.749], [2.657, 9.981, 2.725], [1.754, 4.651, 3.492], [1.953, 7.74, 1.328], [6.954, 8.523, 1.111], [6.786, 4.815, 3.469], [10.26, 4.849, 7.352], [8.178, 3.332, 6.726], [1.614, 1.396, 9.537], [2.961, 9.862, 0.247], [1.032, 6.998, 6.18], [0.748, 1.887, 3.115], [5.716, 3.583, 1.416], [3.584, 1.846, 4.342], [4.804, 9.764, 4.819], [3.237, 4.823, 5.688], [0.222, 9.89, 7.569], [7.625, 8.844, 5.821], [8.179, 4.001, 10.247], [6.035, 1.41, 10.384], [5.814, 6.048, 1.208], [2.468, 0.799, 6.366], [3.07, 7.924, 8.098], [0.212, 3.581, 9.869], [4.291, 5.721, 8.521], [0.095, 2.926, 5.375], [5.069, 7.798, 9.897], [1.546, 9.364, 5.001], [8.427, 0.986, 5.644], [5.619, 7.812, 7.351], [4.463, 8.226, 1.925], [2.211, 3.509, 8.004]], "Si": [[7.967, 5.677, 4.167], [0.696, 7.593, 0.332], [9.422, 3.187, 0.458], [9.284, 8.027, 2.779], [9.764, 9.166, 8.679], [5.4, 1.929, 1.398], [9.792, 3.464, 6.714], [3.061, 8.911, 1.535], [1.301, 7.744, 4.813], [1.063, 2.684, 8.772], [5.615, 4.903, 2.388], [4.524, 7.324, 8.455], [7.392, 1.896, 6.537], [5.659, 1.505, 8.759], [5.642, 7.702, 0.938], [3.023, 5.43, 4.202]], "Ta": [[0.219, 3.634, 3.501], [7.435, 7.448, 6.978], [3.2, 0.091, 4.588]], "Y": [[2.071, 5.793, 7.598], [6.0, 4.686, 9.58], [7.899, 10.46, 0.863], [3.865, 2.661, 6.469], [9.304, 5.614, 9.131], [2.487, 10.043, 8.475], [1.887, 1.172, 1.269], [0.178, 0.598, 5.809], [6.872, 10.399, 4.375]]}}, "run_times": ["a learned potential's quench at 7 K/ps in LAMMPS, 4 melts to a run, 4 runs (401 atoms): 2,753 to 4,536 s each on 4 vCPUs (AMD EPYC).", "a learned potential's quench of 6 small cells in LAMMPS (81 atoms): 257 s on 4 vCPUs (AMD EPYC).", "r²SCAN relaxation, 6 runs (80 to 81 atoms): 31 to 97 s each on 16 vCPUs (Intel Xeon).", "r²SCAN single point, 6 runs (80 to 81 atoms): 8 to 16 s each on 16 vCPUs (Intel Xeon).", "HSE06 single point, 6 runs (80 to 81 atoms): 18 to 38 s each on 16 vCPUs (Intel Xeon)."]}